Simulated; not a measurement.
{"property": "migration barrier, by several methods", "host": "InGaAs2", "host_structure": "ordered zinc-blende", "defect": "interstitial P", "charge": 1, "unpaired_electrons": 0, "definition": "The highest point of the lowest path that was found on which the guest can travel without end in at least one direction, counted from the defect's lowest form (a form is a relaxed local minimum), at a fixed charge and spin. As for diffusion in equilibrium, the path needn't pass through that form, though a guest that starts there has to get out of it first. The guest may take a host atom's site while that atom stays beside it (within 3.3 Å for the lowest form, unless the path has a lower one, and about 4.7 Å on the way, or 0.3 Å more in the larger cell). It leaves out the energy to form the defect, and any trapping at others. That path is r²SCAN's, for travel within the (0 0 1) plane. A rough first look in r²SCAN tried the charges +3, +1, 0 and −1. This one was taken as the lowest of those over part of the gap. It needn't be the stable one at a given Fermi level.", "in_every_method": "The structures are r²SCAN's, in fixed supercells on the host's r²SCAN lattice, and the other methods' values are at those. A method shares the doubts of those that it builds on. There is no zero-point, thermal or spin–orbit term, and the two functionals have no added dispersion term. The values are for supercells with no spin polarisation, and a state with opposite moments on two parts of the defect can be lower. A charged cell has a uniform background, and no correction, which would nearly cancel in a barrier.", "check_against_measurements": "The measured barriers were of guests and vacancies, mostly in silicon, all under 2.1 eV, and none of a halogen. RPA+ and CCSD(T) came no nearer than r²SCAN. The search can miss a lower form or path, which no later method would mend, and a measured barrier can include trapping or be along a harder direction.", "methods": [{"method": "r²SCAN", "program": "dft", "how": "Plane-wave PAW DFT, on the host's r²SCAN lattice, with the supercell fixed and all atoms free. Forms were relaxed from many starts and joined by climbing-image elastic bands, in r²SCAN at 420 eV, in 64 sites with 2×2×2 k-points. The search then went on from its low forms and hops in 144 sites with one mean-value k-point. In all it took 141 relaxations and 99 bands in r²SCAN. r²SCAN's barrier is from single points on the deciding structures, at 520 eV with 2×2×2 k-points. Those runs were made earlier, and aren't among the times below.", "known_error": "It missed 20 measured barriers in covalent semiconductors by 0.11 eV on average (at worst 0.75 too low).", "barrier_eV": 0.84}, {"method": "HSE06", "program": "dft", "how": "r²SCAN's value, plus the change from r²SCAN to HSE06 in self-consistent single points, in 64 sites at 520 eV with 2×2×2 k-points.", "known_error": "It missed 20 measured barriers in covalent semiconductors by 0.14 eV on average (at worst 0.76 too low).", "barrier_eV": 0.84}, {"method": "RPA+ on r²SCAN's orbitals", "program": "dft", "how": "r²SCAN's value, plus the change from r²SCAN to exact exchange with random-phase correlation and a local short-range correction, evaluated once on r²SCAN's orbitals. That is for the whole cell of 64 sites at 500 eV, without the cores' correlation, at the one k-point (½, ½, 0).", "known_error": "It missed 19 measured barriers in covalent semiconductors by 0.11 eV on average (at worst 0.78 too low). Another k-point moved its change by up to 0.24 eV in a test with a small gap, and by 0.03 or less in four others.", "barrier_eV": 0.92, "each_run_with_its_scf": ["34.9 minutes on 32 vCPUs, with 27 GiB", "38.4 minutes on 32 vCPUs, with 27 GiB"]}, {"method": "RPA+ on HSE06's orbitals", "program": "dft", "how": "HSE06's value, plus the change from HSE06 to exact exchange with random-phase correlation and a local short-range correction, evaluated once on HSE06's orbitals. That is for the whole cell of 64 sites at 500 eV, without the cores' correlation, at the one k-point (½, ½, 0).", "known_error": "It missed 20 measured barriers in covalent semiconductors by 0.11 eV on average (at worst 0.77 too low). Other k-points moved its change by up to 0.05 eV in five hops in Si and Ge.", "doubts": ["Some of these results are doubtful; see the notes after them."], "barrier_eV": 0.9, "each_run_with_its_scf": ["27.6 minutes on 60 vCPUs, with 49 GiB", "45.5 minutes on 60 vCPUs, with 48 GiB"], "notes_on_the_results": {"doubts": ["The program warned of gap_may_close, as given below."]}}, {"method": "CCSD(T) embedded in RPA+", "program": "dft", "how": "The value in RPA+ on HSE06's orbitals, plus the change when coupled cluster with singles, doubles and perturbative triples replaces it for a region around the defect, in the same cell and at the same k-point. It keeps about 8 to 11 virtual natural orbitals for each occupied one, with an MP2 correction for more. The rest of the crystal stays in RPA+.", "known_error": "It missed 20 measured barriers in covalent semiconductors by 0.11 eV on average (at worst 0.73 too low). A larger region or more virtual orbitals moved it by up to 0.03 eV in five simple closed-shell hops.", "why_null": "It wasn't run, since a region of whole shells, with all the nearest neighbours of the atoms that change, would have over about 48 occupied orbitals, the limit that was set for these machines' memory.", "barrier_eV": null}], "warnings_in_those_runs": {"gap_may_close": "In an SCF for embedding: The band gap may be spurious or overestimated because this calculation uses exact exchange with too few k-points."}, "structures": {"about": "r²SCAN's places in the smaller cell, in Å, of the atoms near the change, at the minimum and then at the saddle, where like atoms are paired by nearness. The saddle needn't lie beside the minimum, so the arrows needn't show a single hop, and an atom's periodic image may be nearer to the guest than the place that is shown.", "unit_cell_ang": [[4.153, 0.0, 0.0], [0.0, 4.153, 0.0], [0.0, 0.0, 5.924]], "supercell_ang": [[0.0, 0.0, 11.847], [8.305, 8.305, 5.924], [-8.305, 8.305, -5.924]], "atoms": ["P 0.00 0.00 0.00 → 0.67 0.67 -0.06", "Ga -1.18 -1.81 0.60 → -0.68 -1.34 0.68", "As 1.95 -1.02 -0.78 → 1.79 -1.25 -0.69", "As -0.26 1.10 2.05 → -0.44 0.89 2.12", "As -0.54 -3.51 2.12 → -0.44 -3.35 2.04", "As -3.01 -1.40 -0.86 → -2.65 -1.25 -0.75", "As 1.61 2.96 -0.75 → 1.65 2.94 -0.71", "In 1.75 1.00 -2.48 → 1.71 0.90 -2.58", "Ga -0.44 3.13 0.66 → -0.52 3.08 0.71"]}, "run_times": ["r²SCAN single point, in the DFT code, 2 runs (65 atoms): 40 s each on 16 vCPUs (AMD EPYC).", "HSE06 single point, in the DFT code, 2 runs (65 atoms): 207 to 240 s each on 16 vCPUs (AMD EPYC).", "RPA+ single point on r²SCAN's orbitals, in the DFT code, 2 runs (65 atoms): 2,098 to 2,307 s each on 32 vCPUs (AMD EPYC).", "RPA+ single point on HSE06's orbitals, in the DFT code, with no result, 2 runs (65 atoms): 1,055 to 1,148 s each on 32 vCPUs (AMD EPYC).", "RPA+ single point on HSE06's orbitals, in the DFT code, 2 runs (65 atoms): 1,660 to 2,734 s each on 60 vCPUs (AMD EPYC, Intel Xeon)."]}